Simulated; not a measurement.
{"film": "amorphous Ga–Zn oxide (Ga:Zn = 1:2)", "defect": "one added F", "series": "Added F atoms in amorphous Ga–Zn oxide (Ga:Zn = 1:2), from site to site", "method": "Plane-wave PAW DFT in our DFT code, at the one k-point (¼, ¼, ¼) and at the film's own fixed lattice. r²SCAN found the structures, with the middle of a smooth cutoff at 330 eV in the searches and then at 540 eV. HSE06, DD-PBE0 and HISS are single points at those structures, at 510 eV. DD-PBE0 has 1/ε∞ = 0.302 of exact exchange, by the film's calculated ε∞, and HISS is a double range-separated hybrid. An even number of electrons was relaxed without spin, and then tested for a lower magnetic state in r²SCAN, but not in the hybrids. \"HSE06, relaxed\" is no single point, but has each structure converged again in HSE06. At each charge DFT relaxed starting structures about the site. Where a first round of those gave a form of the wanted sort, with an even number of electrons, a learned potential proposed more. The lowest form of that sort was taken, which needn't be the lowest in the cell. Where hops were searched, it then settled, step by step, into any lower minimum that it reaches with its charge kept, either over less than 0.2 eV or, if that minimum is no hop away, by a way no higher than its lowest hop. The film wasn't annealed about it. Only the ion F⁻ was searched, between the film's atoms or in the place of an O that it pushes out. The first starts lay within about 3.5 Å of the chosen O, and were followed wherever they relaxed to. A hop moves the defect by over 1.5 Å, or changes which anions are bonded to each other. It keeps its charge all the way, and in r²SCAN has a barrier back of at least 0.15 eV. Ways on which the charge leaves for a band weren't aimed at, and don't count. A move of under 2.5 Å counts only if the ion both loses a metal and gains one. Changing places with an O was hardly searched. A hop may only cross the void that it's in, and leaving that can take several times as much, so the lowest doesn't show how mobile it is. A hop's barrier is r²SCAN's highest saddle over the start, with no zero-point energy or correction for images. Where it has several, those within 0.1 eV of that one were tested too, and some lower ones, as where its prefactor is large. Its rate adds the waiting time over any of them that lengthens the wait by a quarter or more in some method. An untested one may still be the slowest. A rate is along that one way, and counts no time in any minimum but the start. A hop's end may fall further. A single hop may be undone, so these aren't the activation energies of diffusion. Climbing-image nudged elastic bands (NEBs) ran towards the likeliest neighbouring minima. A saddle was sought at each hump, and any that converged was relaxed down both sides, until saddles, or NEBs with no hump, joined the two ends, or a few rounds had run. The lowest hops found are given, with each sort of end in turn. Rates are from harmonic transition-state theory with quantum modes and no thermal expansion, times Skodje and Truhlar's tunnelling factor for a parabolic barrier. A prefactor is one saddle's rate divided by exp(−barrier/kT), so it includes the zero-point energy, which the barrier leaves out. Every method's rate has r²SCAN's prefactor, in which any other mode within 15 cm⁻¹ of zero counts as 15. The modes are the whole cell's, at the lower cutoff. Structures and charges are r²SCAN's. A way that was still unjoined after a few rounds of NEBs was dropped, unless those put it under every joined hop, in which case more were run. In, Ga and Zn count as bonded to O, F or N within 2.65, 2.35 and 2.5 Å, and to Cl within 0.35 more. Two anions are bonded within 2.1 Å, or 2.3 with Cl. A metal's count of O leaves out an added O₂. Its bond to O is broken or made if it passes that length by 0.15 Å on both sides.", "film's_making": "The film is modelled by 7 cubic, periodic and stoichiometric cells of 156 atoms, with no surface and no hydrogen of their own. A learned potential cooled each from a melt, at 30 K/ps from 1,900 to 700 K, at no pressure. Most compositions were cooled more slowly, but those like this one then tend to crystallise. 1 more of this film's cells was dropped for beginning to crystallise. r²SCAN relaxed the cells to zero pressure, though a cube keeps a shear stress of about 1 GPa, and aged them: it put a vacancy (neutral, and +2) or a proton at each O, or a hydride beside each metal atom, relaxed, undid that and relaxed again, and kept any form that was over 0.04 eV lower with no O–O or metal–metal bond. A wider search can still find lower ones. A sputtered or ALD film isn't made so, and its structure may differ.", "known_errors": "At 14 sites of seven such defects in two compositions, r²SCAN's search was repeated with about twice the starts and paths. Two, of F and Cl in an O's place, found lower starts and hadn't ended. Of the others' 14 lowest barriers, eight stayed within 0.05 eV, and six fell, by 3 to 23%, so a lower hop is often missed. Converged again in cells four times as large, in r²SCAN at the lower cutoff, 13 barriers moved by 0.06 eV (root mean square; 4% of their mean), and one of them by about 20%. Another, which moves 26 atoms, didn't converge there. At the same structures, 94 r²SCAN barriers, none of them O₂'s, differed in VASP by 0.05 eV (root mean square; 4% of their mean), and the oxide ion's by 9%. Against the RPA at the same structures, 131 barriers of F, Cl, N₂ and the oxide ion differed by 8% in r²SCAN, 4% in HSE06, 5% in DD-PBE0 and 14% in HISS (root mean squares, over their mean of 1.3 eV). These defects' prefactors weren't tested, and nor was the harmonic approximation.", "lab_check": "We know of no measured barrier or rate that is surely this defect's, so these values are unchecked.", "cell": {"atoms": "Ga24 Zn48 O84", "side_Å": 12.67, "film's_density_g/cm³": 5.14}, "site": "cell 5, site 113, an O that was chosen at random, apart from its cell's others", "charges": [{"charge": "−1", "start": {"it_is": "a fluoride ion", "its_anions": [{"atom": "F", "its_metals_(and_how_many_O_each_has)": "Zn at 2.06 Å (3 O), Zn at 2.12 Å (4 O), Zn at 2.12 Å (4 O)", "Bader_charge_e": -0.8}]}, "search": "21 relaxations at neighbouring places, 22 NEBs and 20 saddles, some of which may be the same", "hops": [{"hop": "F moves to another place", "its_move_Å": 5.27, "its_metals": {"kept": "none", "lost": "Zn3", "gained": "Zn3"}, "saddles_on_the_way": 2, "film's_change": {"furthest_move": "F by 5.27 Å", "move_over_0.5_Å": "1 F, 2 Zn and 2 O", "bonds_broken": "1 Ga–O and 2 Zn–O", "bonds_made": "2 Zn–O"}, "saddle": {"its_unstable_mode_moves_most": "F", "its_anions": [{"atom": "F", "its_metals_(and_how_many_O_each_has)": "Zn at 2.00 Å (4 O), Zn at 2.04 Å (4 O)", "Bader_charge_e": -0.8}], "atoms_within_3.5_Å_of_the_moving_F_xyz": "F 0.00 0.00 0.00; Zn 0.24 -0.28 1.96; Zn -0.47 -0.93 -1.76; Zn 1.52 2.04 0.20; O 0.54 1.85 1.76; O -1.10 0.89 -2.25; O 0.63 -2.25 1.32; O 1.41 -1.48 -1.79; Zn -0.99 -2.66 0.44; O -1.69 -0.30 2.51; Zn -1.96 2.18 -1.04; Zn 1.79 -2.56 -0.31; Zn 2.69 -0.09 -1.74; O -2.47 1.87 0.83; O -1.08 -2.99 -1.44", "imaginary_wavenumber_cm⁻¹": 96}, "end": {"it_is": "a fluoride ion", "its_anions": [{"atom": "F", "its_metals_(and_how_many_O_each_has)": "Zn at 1.99 Å (3 O), Zn at 2.03 Å (3 O), Zn at 2.35 Å (4 O)", "Bader_charge_e": -0.8}]}, "end_over_the_start_eV": {"r²SCAN": -0.32, "HSE06": -0.28, "DD-PBE0": -0.26, "HISS": -0.25, "HSE06, relaxed": -0.28}, "barrier_eV": {"r²SCAN": 0.86, "HSE06": 0.89, "DD-PBE0": 0.92, "HISS": 0.93, "HSE06, relaxed": 0.89}, "barrier's_range_across_methods": {"eV": 0.08, "percent_of_their_mean": 8}, "zero-point_change_eV": -0.01, "rates": {"100 °C": {"prefactor_THz": 22.0, "log10_of_the_rate_per_second": {"r²SCAN": 1.7, "HSE06": 1.3, "DD-PBE0": 0.9, "HISS": 0.7, "HSE06, relaxed": 1.3}, "range_in_decades": 1.0}, "250 °C": {"prefactor_THz": 23.0, "log10_of_the_rate_per_second": {"r²SCAN": 5.1, "HSE06": 4.8, "DD-PBE0": 4.5, "HISS": 4.4, "HSE06, relaxed": 4.8}, "range_in_decades": 0.7}, "400 °C": {"prefactor_THz": 23.0, "log10_of_the_rate_per_second": {"r²SCAN": 6.9, "HSE06": 6.7, "DD-PBE0": 6.5, "HISS": 6.4, "HSE06, relaxed": 6.7}, "range_in_decades": 0.6}}}, {"hop": "F moves to another place", "its_move_Å": 3.49, "its_metals": {"kept": "none", "lost": "Zn3", "gained": "Ga2Zn"}, "saddles_on_the_way": 2, "film's_change": {"furthest_move": "F by 3.49 Å", "move_over_0.5_Å": "1 F, 1 O and 1 Zn", "bonds_broken": "1 Zn–O", "bonds_made": "1 Zn–O"}, "saddle": {"its_unstable_mode_moves_most": "F", "its_anions": [{"atom": "F", "its_metals_(and_how_many_O_each_has)": "Zn at 2.04 Å (4 O), Zn at 2.34 Å (4 O)", "Bader_charge_e": -0.82}], "atoms_within_3.5_Å_of_the_moving_F_xyz": "F 0.00 0.00 0.00; Zn -0.59 -1.54 -1.21; Zn -0.69 -1.28 1.83; O -1.78 -1.84 0.29; Zn -1.70 1.39 -1.71; O -1.47 2.37 -0.10; O 2.77 0.37 0.13; Ga 0.14 2.78 0.62; O 1.02 1.91 1.96; O 0.96 -0.75 2.67; O -1.05 -0.25 -2.74; Ga 2.31 0.31 1.91; O 1.10 -1.68 -2.25; Zn -3.19 -0.46 0.17; Ga 2.56 1.64 -1.18; Ga 0.71 -0.06 -3.31; O 1.42 3.00 -0.73", "imaginary_wavenumber_cm⁻¹": 70}, "end": {"it_is": "a fluoride ion", "its_anions": [{"atom": "F", "its_metals_(and_how_many_O_each_has)": "Zn at 2.01 Å (3 O), Ga at 2.06 Å (5 O), Ga at 2.24 Å (4 O)", "Bader_charge_e": -0.81}]}, "end_over_the_start_eV": {"r²SCAN": 0.35, "HSE06": 0.4, "DD-PBE0": 0.43, "HISS": 0.47, "HSE06, relaxed": 0.39}, "barrier_eV": {"r²SCAN": 0.95, "HSE06": 1.02, "DD-PBE0": 1.07, "HISS": 1.15, "HSE06, relaxed": 1.02}, "barrier's_range_across_methods": {"eV": 0.2, "percent_of_their_mean": 19}, "zero-point_change_eV": -0.05, "rates": {"100 °C": {"prefactor_THz": 190.0, "log10_of_the_rate_per_second": {"r²SCAN": 1.4, "HSE06": 0.6, "DD-PBE0": -0.2, "HISS": -1.3, "HSE06, relaxed": 0.5}, "range_in_decades": 2.7}, "250 °C": {"prefactor_THz": 170.0, "log10_of_the_rate_per_second": {"r²SCAN": 5.0, "HSE06": 4.4, "DD-PBE0": 3.9, "HISS": 3.1, "HSE06, relaxed": 4.4}, "range_in_decades": 1.9}, "400 °C": {"prefactor_THz": 160.0, "log10_of_the_rate_per_second": {"r²SCAN": 7.1, "HSE06": 6.6, "DD-PBE0": 6.2, "HISS": 5.6, "HSE06, relaxed": 6.6}, "range_in_decades": 1.5}}}], "barriers_of_the_other_hops_that_were_found,_in_r²SCAN_at_the_lower_cutoff_eV": [1.33, 1.58, 1.66, 2.34], "notes": ["r²SCAN's search also met a minimum 0.32 eV under the start, with the defect 5.2 Å away and 5 of the atoms moved by over 0.5 Å."]}], "note_on_the_runs": "A run of rough relaxations has up to four, with the time of all and the steps of the longest.", "run_times": ["rough r²SCAN relaxations of a search, in our DFT code, 6 runs (157 atoms): 248 to 1,047 s each on 4 vCPUs (Intel Xeon).", "rough r²SCAN bands, with their saddles and descents, in our DFT code, 22 runs (157 atoms): 313 to 2,376 s each on 4 vCPUs (AMD EPYC, AMD EPYC 9755, Intel Xeon).", "r²SCAN saddle search and single point, in our DFT code, 2 runs (157 atoms): 227 to 323 s each on 8 vCPUs (AMD EPYC 9755, Intel Xeon 6975P-C).", "single points in HSE06, DD-PBE0, HISS, with the search for lower states, in our DFT code, 4 runs (157 atoms): 37 to 66 s each on one H100.", "HSE06 saddle search and single point, in our DFT code, 2 runs (157 atoms): 22 to 23 s each on one H100.", "r²SCAN relaxation and single point, in our DFT code, 2 runs (157 atoms): 226 to 230 s each on 8 vCPUs (AMD EPYC 9755, Intel Xeon 6975P-C).", "HSE06 relaxation and single point, in our DFT code, 2 runs (157 atoms): 26 to 35 s each on one H100.", "the whole cell's rough r²SCAN force constants, by finite differences, in our DFT code, 4 runs (157 atoms): 172 to 188 s each on one H100.", "single points in r²SCAN, HSE06, DD-PBE0, HISS, with the search for lower states, in our DFT code, 2 runs (157 atoms): 38 to 59 s each on one H100."]}